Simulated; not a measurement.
{"formula": "La3Al3Sn2", "space_group": "Cmcm", "property": "plasma frequency and Fermi velocity", "method": {"name": "r²SCAN", "program": "The DFT code and BoltzTraP2 26.3.1", "known_error": "In our tests on 28 metals, its plasma frequencies missed the measured ones by 13% in the median and were mostly too high, most of all in the magnets Fe and FeSn, at 1.7 and 2.6 times the measured."}, "notes": ["BoltzTraP2 interpolated the bands from 258 irreducible k-points. The sums over the Fermi surface are at 300 K, without spin–orbit coupling. The plasma frequency is Drude's, unscreened. All electrons are taken to have one mean free path λ, which isn't calculated. Correlations that make electrons heavier are left out."], "structure": {"cell": {"a": 4.472, "b": 12.022, "c": 16.745}, "sites": [["La", "4c", 0, 0.0704, 0.25], ["La", "8f", 0, 0.3622, 0.0931], ["Al", "4c", 0, 0.8028, 0.25], ["Al", "8f", 0, 0.0611, 0.0597], ["Sn", "8f", 0, 0.3429, 0.616]], "relaxed_in": "r²SCAN", "starting_structure": "a guess, made by putting other elements into a known structure and scaling its cell"}, "values": {"plasma_frequency_eV": 2.27, "rms_fermi_velocity_1e5_m_per_s": 3.25, "resistivity_times_mean_free_path_1e-16_ohm_m2": 32.8, "lowest_plasma_frequency_eV": 2.19, "highest_plasma_frequency_eV": 2.36, "resistivity_times_mean_free_path_along_best_axis_1e-16_ohm_m2": 31.7, "resistivity_times_mean_free_path_along_worst_axis_1e-16_ohm_m2": 34.6}, "ground_state": {"method": "r²SCAN", "program": "dft", "energy_above_hull_meV_per_atom": 78, "magnetic_order": "none"}, "notes_on_the_results": {"notes": ["The plasma frequency is 2.36 eV along b, 2.27 along a and 2.19 along c, with a root mean square of 2.27. On their own k-mesh, these sums have 0.53 states per eV and atom at the Fermi level.", "The resistivity times λ is 31.7 × 10⁻¹⁶ Ω m² along b, 32.2 along c and 34.6 along a, with a harmonic mean of 32.8."]}, "run_times": {"this_property": ["r²SCAN single point with band energies, 5 runs (16 atoms, 120 k-points): from 15 s (bands at 48 k-points) to 61 s (bands at 320 k-points) on 16 vCPUs, summing to 3.5 min.", "BoltzTraP2, band interpolation and Boltzmann transport, 3 runs (16 atoms, 8 bands): from 3 s (48 irreducible k-points) to 3 s (258 irreducible k-points) on 4 vCPUs (AMD EPYC), summing to 9 s.", "Together these used 57 vCPU-minutes."]}}